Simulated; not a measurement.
{"material": "P6₃/mmc NiAs(10-11) on R-3m SrNiF₆(11-20)", "family": "metals on semiconductors and insulators", "design": {"substrate": "SrNiF6", "film": "NiAs", "fit": 1}, "method": "One abrupt interface between two stoichiometric slabs in vacuum, at 0 K, with the film strained to the substrate. Indices are on the axes of each space group's standard setting. Each crystal was relaxed beforehand in r²SCAN+rVV10 in VASP. The learned potential PET-MAD ranked its faces and endings, and with D3 chose the arrangement, and but for magnetic metals and some other magnets set the film's thinning and inner displacements and each slab's far face, which DFT holds as they are. r²SCAN+rVV10 in our DFT code (PAW, 480 eV, dipole correction) relaxed up to 6 Å on each side of the interface, and the same atoms of each slab alone, for up to three pairs of endings. The values are those of the pair with the highest work of separation less the cost of its two cuts, which is the potential's less what the bare slabs gain in DFT. Band edges are those of the unstrained bulk crystals in HSE06, plus any spin–orbit shift from r²SCAN in VASP, lined up by the atoms' potentials in each slab's middle, and followed to the interface along any field there.", "check_against_measurements": {"summary": "The barriers were compared with published measurements on 249 pairs, whatever face was measured and with a pair's two barriers related by its measured gap, and were 0.45 eV off for electrons and 0.53 for holes (root mean square), with the largest misses on wide gaps. Their differences between two substrates under one metal beat predicting none, though for electrons only narrowly without the gaps of over 5 eV, but those between two metals on one substrate didn't: they were 0.44 eV off against 0.38, though 70% of those measured at 0.2 eV or more had the right sign. The works were compared with those of 62 pairs, mostly from liquid drops on ceramics or glass and then raised by 28% (the median by which the solid metals' calculated surface energies exceed their liquids' measured surface tensions), and were 0.76 J/m² too high on average, most of all on nitrides, SiC and diamond, and their differences were worse than predicting none (1.04 against 0.54 J/m²). The dipole is unchecked. Where two metals' barriers were calculated to differ by 0.65 eV or more, the measured difference was typically a third of that, so a ranking of metals is the calculation's, and may not hold in real contacts. The 25 electron barriers that were calculated at 0.6 eV or less, with 1.5 eV or more for holes, were 0.5 eV too low on average. About a fifth of the library was added after this comparison: most of its magnets, ordered alloys and semimetals, every crystal of over 24 atoms, and those with Pr, Nd or a noble gas. Eleven electron barriers with those metals, seven of them Cr's, were then 0.77 eV off, or 0.43 without Cr on BN, which was 2.2 eV too low. Three more were stopped unfinished.", "properties": {"electron barrier": {"bar": "missed, with an error in a change of substrate of 0.63 eV, against a bar of 0.40 and 1.31 for predicting no change", "least_change_taken_as_resolved": "0.65 eV"}, "hole barrier": {"bar": "missed, with an error in a change of substrate of 0.80 eV, against a bar of 0.40 and 1.71 for predicting no change", "least_change_taken_as_resolved": "0.8 eV"}}, "failed": {"a barrier's change between two metals on one substrate": "an error of 0.44 eV, against a bar of 0.40 and 0.38 for predicting no change", "work of separation": "an error in a change of 1.04 J/m², against a bar of 0.45 and 0.54 for predicting no change"}}, "known_limit": "Against measurements of liquid metals on crystals with a gap, this method's works of separation did worse than predicting no change. They are those of ideal, clean faces, and can be many times the measured ones, above all on diamond, SiC and nitrides.", "warnings": ["Nothing tests how far the two crystals would react in time, or whether this interface could be grown. Other faces, endings or oxygen contents can give very different values."], "caution": "Some of these results are doubtful; see the notes after them.", "substrate": {"formula": "SrNiF6", "space_group": "R-3m", "lattice_lengths_A": [7.042, 7.042, 6.602], "face": "(11-20)", "cells_in_the_ending": 1, "outer_planes_before_relaxing": "F₂, SrNiF₂ at 1.2 Å, F₂ at 2.5 Å", "on_the_relaxed_bare_face": "each element's outermost atom lies at a depth of 0.0 Å for F, 1.2 Å for Ni and 1.4 Å for Sr", "hse06_gap_eV": 3.84, "r2scan_rvv10_gap_without_spin_orbit_coupling_eV": 2.03, "spin_orbit_coupling_included": true, "bare_ionisation_energy_eV": 10.82, "bare_electron_affinity_eV": 6.98}, "film": {"formula": "NiAs", "space_group": "P6_3/mmc", "lattice_lengths_A": [3.593, 3.593, 4.999], "face": "(10-11)", "cells_in_the_ending": 1, "outer_planes_before_relaxing": "Ni, NiAs at 1.2 Å, As at 1.5 Å, Ni at 2.6 Å", "on_the_relaxed_bare_face": "each element's outermost atom lies at a depth of 0.0 Å for As and 0.2 Å for Ni", "note": "The lattice lengths are the unstrained crystal's, and the bare levels the strained film's.", "bare_work_function_eV": 4.8}, "fit": "4 cells of NiAs(10-11) on 3 of SrNiF₆(11-20), with [2-1-1-3] along [1-102], in 80.5 Å² and 224 atoms; the film is strained by +0.0% and −4.8% in the plane and +3.1% along its normal", "values": {"electron_barrier_eV": 0.55, "hole_barrier_eV": 3.28, "work_of_separation_J_per_m2": 1.54, "shortest_distance_across_A": 1.88, "interface_dipole_eV": -2.74}, "standard_errors": {}, "definitions": {"electron_barrier_eV": "The substrate's conduction edge less the Fermi level.", "hole_barrier_eV": "The Fermi level less the substrate's valence edge.", "work_of_separation_J_per_m2": "The energy to part the interface into two relaxed slabs, with the film still strained.", "shortest_distance_across_A": "The shortest distance between an atom of the substrate and one of the film.", "interface_dipole_eV": "How far joining raises the film's levels against the substrate's, from where a common vacuum level puts them."}, "search": ["the learned potential PET-MAD, with D3's dispersion, relaxed 32 placings of 2 pairs of endings, and has a work of separation of 1.85 J/m² for this one", "SrNiF₆ ends, before relaxing and in one cell of its face, in F₂, SrNiF₂ at 1.2 Å, F₂ at 2.5 Å", "NiAs ends, before relaxing and in one cell of its face, in Ni, NiAs at 1.2 Å, As at 1.5 Å, Ni at 2.6 Å"], "other_endings": ["in the same DFT with NiAs ending in NiAs, As at 0.4 Å, Ni at 1.5 Å, NiAs at 2.8 Å, which ranks 0.78 J/m² behind: electron barrier 0.56 eV, hole barrier 3.27 eV, dipole −2.54 eV and work of separation 0.84 J/m², with a bare work function of 5.01 eV for NiAs and As–F nearest across (its joined cell's furthest atom, of F, moved 0.82 Å; less sure, for the start of a reaction or of mixing)"], "bonding": "shortest distance across 1.88 Å (Ni–F, the film's atom first); contacts within 1.17 times their covalent radii and 0.7 Å of both atoms' shortest: Ni–F 9.9 per nm² at 1.88–2.07 Å", "structure": {"cell_A": [[-1.481, 5.806, 0.0], [-12.388, -5.806, 0.0], [0.0, 0.0, 48.0]], "symbols": "F F Sr Ni F F F F F F Sr Ni F F F F F F Sr Ni F F F F F F Sr Ni F F F F F F Sr Ni F F F F F F Sr Ni F F F F F F Sr Ni F F F F F F Sr Ni F F F F F F Sr Ni F F F F F F Sr Ni F F F F F F Sr Ni F F F F F F Sr Ni F F F F F F Sr Ni F F F F F F Sr Ni F F F F F F Sr Ni F F F F F F Sr Ni F F F F F F Sr Ni F F F F F F Sr Ni F F F F As Ni As Ni As Ni As Ni As Ni As Ni As Ni As Ni As Ni As Ni As Ni As Ni As Ni As Ni As Ni As Ni As Ni As Ni As Ni As Ni As Ni As Ni As Ni As Ni As Ni As Ni As Ni As Ni As Ni As Ni As Ni As Ni As Ni As Ni As Ni As Ni As Ni As Ni As Ni As Ni", "substrate_atoms": 144, "positions_from_the_learned_potential_A": [[-5.86, 0.7, 6.81], [-8.04, -0.68, 6.83], [-8.51, -2.89, 8.22], [-6.94, 0.01, 8.02], [-6.12, -1.58, 7.99], [-7.75, 1.6, 8.01], [-8.02, -0.64, 9.3], [-5.82, 0.64, 9.28], [-5.09, -2.28, 10.43], [-8.8, 2.3, 10.44], [-9.25, 0.0, 11.63], [-6.2, -2.9, 11.67], [-6.93, 1.3, 11.65], [-6.94, -1.29, 11.66], [-8.81, 2.3, 12.89], [-5.06, -2.3, 12.89], [-5.8, 0.61, 13.95], [-8.07, -0.61, 13.95], [-8.51, -2.9, 15.18], [-6.93, -0.0, 15.18], [-6.2, -1.62, 15.18], [-7.67, 1.62, 15.18], [-8.07, -0.61, 16.41], [-5.8, 0.61, 16.41], [-5.06, -2.3, 17.48], [-8.81, 2.3, 17.48], [-9.25, -0.0, 18.7], [-7.67, 2.9, 18.7], [-6.94, 1.28, 18.7], [-6.93, -1.28, 18.7], [-8.81, 2.3, 19.93], [-5.06, -2.3, 19.93], [-5.8, 0.61, 21.0], [-8.07, -0.61, 21.0], [-8.5, -2.91, 22.07], [-6.93, -0.0, 22.22], [-6.16, -1.6, 22.25], [-7.71, 1.6, 22.25], [-8.04, -0.67, 23.47], [-5.83, 0.65, 23.47], [-5.09, -2.24, 24.7], [-8.74, 2.23, 24.71], [-9.26, -0.02, 25.43], [-7.65, 2.89, 25.97], [-6.77, 1.32, 26.07], [-7.06, -1.35, 26.07], [-8.76, 2.1, 27.28], [-5.06, -2.17, 27.29], [-1.24, 0.7, 6.81], [-3.42, -0.68, 6.83], [-5.37, 2.91, 8.22], [-2.31, 0.01, 8.02], [-2.98, 4.23, 7.99], [-3.13, 1.6, 8.01], [-3.4, -0.64, 9.3], [-1.2, 0.64, 9.28], [-1.94, 3.53, 10.43], [-4.18, 2.3, 10.44], [-4.63, 0.0, 11.63], [-3.05, 2.91, 11.67], [-2.31, 1.3, 11.65], [-3.8, 4.51, 11.66], [-4.19, 2.3, 12.89], [-1.92, 3.51, 12.89], [-1.18, 0.61, 13.95], [-3.45, -0.61, 13.95], [-5.36, 2.9, 15.18], [-2.31, -0.0, 15.18], [-3.06, 4.19, 15.18], [-3.05, 1.62, 15.18], [-3.45, -0.61, 16.41], [-1.18, 0.61, 16.41], [-1.92, 3.51, 17.48], [-4.19, 2.3, 17.48], [-4.62, -0.0, 18.7], [-3.05, 2.9, 18.7], [-2.32, 1.28, 18.7], [-3.79, 4.52, 18.7], [-4.19, 2.3, 19.93], [-1.92, 3.51, 19.93], [-1.18, 0.61, 21.0], [-3.45, -0.61, 21.0], [-5.37, 2.9, 22.08], [-2.32, 0.0, 22.22], [-3.02, 4.21, 22.25], [-3.1, 1.6, 22.27], [-3.42, -0.66, 23.47], [-1.23, 0.66, 23.48], [-1.92, 3.55, 24.71], [-4.25, 2.34, 24.84], [-4.62, 0.0, 25.46], [-3.09, 2.98, 26.02], [-2.35, 1.35, 26.17], [-3.89, 4.58, 26.07], [-4.21, 2.31, 27.64], [-1.98, 3.66, 27.33], [-10.48, 0.7, 6.81], [-12.67, -0.68, 6.83], [-0.74, 2.91, 8.22], [-11.56, 0.01, 8.02], [-10.74, -1.58, 7.99], [-10.89, -4.21, 8.01], [-12.65, -0.64, 9.3], [-10.45, 0.64, 9.28], [-9.71, -2.28, 10.43], [-11.94, -3.51, 10.44], [-0.01, 0.0, 11.63], [-10.82, -2.9, 11.67], [-10.07, -4.51, 11.65], [-11.56, -1.29, 11.66], [-11.95, -3.51, 12.89], [-9.68, -2.3, 12.89], [-10.42, 0.61, 13.95], [-12.69, -0.61, 13.95], [-13.13, -2.9, 15.18], [-11.56, -0.0, 15.18], [-10.82, -1.62, 15.18], [-10.81, -4.19, 15.18], [-12.69, -0.61, 16.41], [-10.42, 0.61, 16.41], [-9.68, -2.3, 17.48], [-11.95, -3.51, 17.48], [-13.87, -0.0, 18.7], [-10.82, -2.9, 18.7], [-10.08, -4.52, 18.7], [-11.55, -1.28, 18.7], [-11.95, -3.51, 19.93], [-9.68, -2.3, 19.93], [-10.42, 0.61, 21.0], [-12.69, -0.61, 21.0], [-0.75, 2.91, 22.11], [-11.56, 0.01, 22.22], [-10.77, -1.59, 22.3], [-10.85, -4.2, 22.23], [-12.66, -0.63, 23.49], [-10.45, 0.68, 23.47], [-9.56, -2.4, 24.91], [-11.93, -3.51, 24.63], [-0.04, 0.01, 25.45], [-10.8, -3.03, 26.0], [-10.08, -4.67, 26.01], [-11.47, -1.38, 26.19], [-12.05, -3.7, 27.2], [-9.75, -2.67, 27.65], [-11.48, -3.11, 41.19], [-13.2, -1.51, 40.67], [-11.45, 0.01, 40.76], [-9.8, -3.73, 39.58], [-13.15, -1.69, 38.4], [-11.36, -0.07, 38.27], [-11.56, -4.24, 38.01], [-11.44, -2.13, 36.84], [-11.33, -0.02, 35.78], [-11.53, -4.22, 35.52], [-0.82, 3.19, 35.27], [-13.11, -0.51, 34.2], [-11.49, -4.2, 33.07], [-13.14, -2.54, 32.73], [-11.39, -0.92, 32.66], [-11.2, 1.13, 31.52], [-13.15, -2.73, 30.22], [-11.45, -1.02, 30.34], [-11.55, -5.2, 29.94], [-11.3, -3.12, 28.92], [-2.56, 2.7, 41.19], [-4.27, 4.3, 40.67], [-1.05, 0.01, 40.76], [-0.88, 2.07, 39.58], [-4.22, 4.12, 38.4], [-0.96, -0.07, 38.27], [-2.63, 1.57, 38.01], [-2.52, 3.68, 36.84], [-0.92, -0.02, 35.78], [-2.61, 1.59, 35.52], [-4.29, 3.19, 35.27], [-2.69, -0.49, 34.19], [-2.57, 1.66, 33.11], [-4.29, 3.23, 32.84], [-2.48, 4.82, 32.62], [-0.91, 1.1, 31.56], [-4.22, 3.25, 30.41], [-2.37, 4.82, 30.29], [-2.64, 0.53, 29.85], [-2.58, 2.63, 28.89], [-6.03, 2.7, 41.19], [-6.26, -1.51, 40.67], [-4.51, 0.01, 40.76], [-4.34, 2.07, 39.58], [-6.21, -1.69, 38.4], [-4.43, -0.07, 38.27], [-6.1, 1.57, 38.01], [-5.99, 3.68, 36.84], [-4.39, -0.02, 35.78], [-6.07, 1.59, 35.52], [-6.27, -2.61, 35.27], [-6.17, -0.51, 34.19], [-6.06, 1.6, 33.04], [-6.21, -2.53, 32.7], [-4.46, -0.93, 32.63], [-4.29, 1.14, 31.51], [-6.22, -2.7, 30.16], [-4.5, -0.99, 30.29], [-6.09, 0.65, 29.84], [-5.84, 2.7, 28.82], [-8.02, -3.11, 41.19], [-9.73, -1.51, 40.67], [-7.98, 0.01, 40.76], [-7.81, 2.07, 39.58], [-9.68, -1.69, 38.4], [-7.89, -0.07, 38.27], [-9.57, 1.57, 38.01], [-7.97, -2.13, 36.84], [-7.86, -0.02, 35.78], [-9.54, 1.59, 35.52], [-9.74, -2.61, 35.27], [-9.61, -0.48, 34.19], [-9.48, 1.67, 33.1], [-9.72, -2.57, 32.85], [-7.92, -0.94, 32.6], [-7.86, 1.14, 31.47], [-9.66, -2.53, 30.44], [-7.8, -0.96, 30.24], [-9.61, 0.5, 29.81], [-8.12, -3.11, 28.87]], "relaxed_positions_A": [[-5.86, 0.7, 6.81], [-8.04, -0.68, 6.83], [-8.51, -2.89, 8.22], [-6.94, 0.01, 8.02], [-6.12, -1.58, 7.99], [-7.75, 1.6, 8.01], [-8.02, -0.64, 9.3], [-5.82, 0.64, 9.28], [-5.09, -2.28, 10.43], [-8.8, 2.3, 10.44], [-9.25, 0.0, 11.63], [-6.2, -2.9, 11.67], [-6.93, 1.3, 11.65], [-6.94, -1.29, 11.66], [-8.81, 2.3, 12.89], [-5.06, -2.3, 12.89], [-5.8, 0.61, 13.95], [-8.07, -0.61, 13.95], [-8.51, -2.9, 15.18], [-6.93, 0.0, 15.18], [-6.2, -1.62, 15.18], [-7.67, 1.62, 15.18], [-8.07, -0.61, 16.41], [-5.8, 0.61, 16.41], [-5.06, -2.3, 17.48], [-8.81, 2.3, 17.48], [-9.25, 0.0, 18.7], [-7.67, 2.9, 18.7], [-6.94, 1.28, 18.7], [-6.93, -1.28, 18.7], [-8.81, 2.3, 19.93], [-5.06, -2.3, 19.93], [-5.8, 0.61, 21.0], [-8.07, -0.61, 21.0], [-8.5, -2.91, 22.19], [-6.93, -0.01, 22.22], [-6.18, -1.61, 22.23], [-7.69, 1.6, 22.24], [-8.05, -0.67, 23.47], [-5.82, 0.64, 23.47], [-5.08, -2.22, 24.64], [-8.75, 2.2, 24.68], [-9.26, -0.03, 25.48], [-7.65, 2.89, 25.94], [-6.77, 1.31, 26.03], [-7.05, -1.35, 26.05], [-8.76, 2.08, 27.27], [-5.04, -2.17, 27.25], [-1.24, 0.7, 6.81], [-3.42, -0.68, 6.83], [-5.37, 2.91, 8.22], [-2.31, 0.01, 8.02], [-2.98, 4.23, 7.99], [-3.13, 1.6, 8.01], [-3.4, -0.64, 9.3], [-1.2, 0.64, 9.28], [-1.94, 3.53, 10.43], [-4.18, 2.3, 10.44], [-4.63, 0.0, 11.63], [-3.05, 2.91, 11.67], [-2.31, 1.3, 11.65], [-3.8, 4.51, 11.66], [-4.19, 2.3, 12.89], [-1.92, 3.51, 12.89], [-1.18, 0.61, 13.95], [-3.45, -0.61, 13.95], [-5.36, 2.9, 15.18], [-2.31, 0.0, 15.18], [-3.06, 4.19, 15.18], [-3.05, 1.62, 15.18], [-3.45, -0.61, 16.41], [-1.18, 0.61, 16.41], [-1.92, 3.51, 17.48], [-4.19, 2.3, 17.48], [-4.62, 0.0, 18.7], [-3.05, 2.9, 18.7], [-2.32, 1.28, 18.7], [-3.79, 4.52, 18.7], [-4.19, 2.3, 19.93], [-1.92, 3.51, 19.93], [-1.18, 0.61, 21.0], [-3.45, -0.61, 21.0], [-5.37, 2.91, 22.21], [-2.32, 0.0, 22.22], [-3.04, 4.2, 22.23], [-3.08, 1.61, 22.26], [-3.43, -0.65, 23.46], [-1.21, 0.65, 23.47], [-1.9, 3.58, 24.62], [-4.26, 2.3, 24.77], [-4.61, -0.01, 25.5], [-3.09, 2.96, 25.96], [-2.36, 1.32, 26.09], [-3.87, 4.57, 26.01], [-4.22, 2.3, 27.64], [-1.97, 3.61, 27.28], [-10.48, 0.7, 6.81], [-12.67, -0.68, 6.83], [-0.74, 2.91, 8.22], [-11.56, 0.01, 8.02], [-10.74, -1.58, 7.99], [-10.89, -4.21, 8.01], [-12.65, -0.64, 9.3], [-10.45, 0.64, 9.28], [-9.71, -2.28, 10.43], [-11.94, -3.51, 10.44], [-0.01, 0.0, 11.63], [-10.82, -2.9, 11.67], [-10.07, -4.51, 11.65], [-11.56, -1.29, 11.66], [-11.95, -3.51, 12.89], [-9.68, -2.3, 12.89], [-10.42, 0.61, 13.95], [-12.69, -0.61, 13.95], [-13.13, -2.9, 15.18], [-11.56, 0.0, 15.18], [-10.82, -1.62, 15.18], [-10.81, -4.19, 15.18], [-12.69, -0.61, 16.41], [-10.42, 0.61, 16.41], [-9.68, -2.3, 17.48], [-11.95, -3.51, 17.48], [-13.87, 0.0, 18.7], [-10.82, -2.9, 18.7], [-10.08, -4.52, 18.7], [-11.55, -1.28, 18.7], [-11.95, -3.51, 19.93], [-9.68, -2.3, 19.93], [-10.42, 0.61, 21.0], [-12.69, -0.61, 21.0], [-0.74, 2.91, 22.27], [-11.56, 0.0, 22.22], [-10.79, -1.61, 22.27], [-10.83, -4.2, 22.23], [-12.66, -0.64, 23.48], [-10.43, 0.65, 23.46], [-9.58, -2.37, 24.81], [-11.99, -3.56, 24.6], [-0.05, -0.0, 25.49], [-10.8, -3.03, 25.95], [-10.09, -4.68, 25.93], [-11.45, -1.38, 26.15], [-12.01, -3.7, 27.22], [-9.7, -2.7, 27.64], [-11.49, -3.07, 41.19], [-13.21, -1.48, 40.68], [-11.46, 0.04, 40.76], [-9.81, -3.7, 39.59], [-13.15, -1.66, 38.41], [-11.37, -0.04, 38.28], [-11.56, -4.21, 38.02], [-11.45, -2.1, 36.84], [-11.34, 0.01, 35.79], [-11.54, -4.19, 35.53], [-0.83, 3.22, 35.28], [-13.12, -0.49, 34.21], [-11.49, -4.19, 33.04], [-13.14, -2.52, 32.71], [-11.39, -0.88, 32.67], [-11.16, 1.14, 31.45], [-13.15, -2.74, 30.18], [-11.5, -1.05, 30.35], [-11.54, -5.18, 29.93], [-11.27, -3.09, 28.9], [-2.57, 2.73, 41.19], [-4.28, 4.33, 40.68], [-1.06, 0.04, 40.76], [-0.88, 2.1, 39.59], [-4.23, 4.15, 38.41], [-0.97, -0.04, 38.28], [-2.64, 1.6, 38.02], [-2.53, 3.71, 36.84], [-0.93, 0.01, 35.79], [-2.62, 1.62, 35.53], [-4.3, 3.22, 35.28], [-2.7, -0.46, 34.2], [-2.57, 1.67, 33.08], [-4.29, 3.25, 32.84], [-2.48, 4.85, 32.63], [-0.93, 1.12, 31.5], [-4.2, 3.31, 30.41], [-2.33, 4.81, 30.29], [-2.64, 0.48, 29.76], [-2.59, 2.64, 28.88], [-6.04, 2.73, 41.19], [-6.27, -1.48, 40.68], [-4.52, 0.04, 40.76], [-4.35, 2.1, 39.59], [-6.22, -1.66, 38.41], [-4.44, -0.04, 38.28], [-6.11, 1.6, 38.02], [-6.0, 3.71, 36.84], [-4.4, 0.01, 35.79], [-6.08, 1.62, 35.53], [-6.28, -2.58, 35.28], [-6.18, -0.49, 34.2], [-6.05, 1.61, 33.01], [-6.2, -2.51, 32.7], [-4.46, -0.89, 32.62], [-4.27, 1.15, 31.43], [-6.21, -2.72, 30.12], [-4.55, -1.01, 30.29], [-6.11, 0.65, 29.79], [-5.81, 2.73, 28.79], [-8.02, -3.07, 41.19], [-9.74, -1.48, 40.68], [-7.99, 0.04, 40.76], [-7.82, 2.1, 39.59], [-9.69, -1.66, 38.41], [-7.9, -0.04, 38.28], [-9.58, 1.6, 38.02], [-7.98, -2.1, 36.84], [-7.87, 0.01, 35.79], [-9.55, 1.62, 35.53], [-9.75, -2.58, 35.28], [-9.6, -0.46, 34.2], [-9.47, 1.68, 33.09], [-9.73, -2.55, 32.84], [-7.92, -0.93, 32.59], [-7.87, 1.13, 31.43], [-9.64, -2.49, 30.45], [-7.78, -0.98, 30.23], [-9.62, 0.47, 29.75], [-8.11, -3.08, 28.83]], "largest_force_eV_per_A": 0.028}, "notes_on_the_results": {"warnings": ["Alone, the slab of NiAs has rearranged, moving an atom of As by 1.4 Å. Its bare levels are that slab's, and the work is measured against it."]}, "run_times": ["structure search with the learned potential PET-MAD and D3 (224 atoms): 666 s on 16 vCPUs (AMD EPYC).", "r²SCAN+rVV10 potentials and edges of a bulk crystal in our DFT code (8 atoms): 7 s on 16 vCPUs (AMD EPYC).", "HSE06 band edges of a bulk crystal in our DFT code (8 atoms): 7 s on 16 vCPUs (AMD EPYC).", "r²SCAN+rVV10 relaxation of a slab in our DFT code, 5 runs (80 to 224 atoms): 139 to 2,363 s each on 16 vCPUs (AMD EPYC, Intel Xeon).", "r²SCAN+rVV10 single point of a slab in our DFT code, 2 runs (224 atoms): 768 to 1,210 s each on 60 vCPUs (Intel Xeon).", "r²SCAN+rVV10 single point of a slab in our DFT code, 3 runs (80 to 144 atoms): 229 to 338 s each on 16 vCPUs (Intel Xeon)."]}